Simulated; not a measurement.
{"material": "Fm-3m Rh(100) on Pnma SrSnO₃(010)", "family": "metals on semiconductors and insulators", "design": {"substrate": "SrSnO3", "film": "Rh", "fit": 1}, "method": "One abrupt interface between two stoichiometric slabs in vacuum, at 0 K, with the film strained to the substrate. Indices are on the axes of each space group's standard setting. Each crystal was relaxed beforehand in r²SCAN+rVV10 in VASP. The learned potential PET-MAD ranked its faces and endings, and with D3 chose the arrangement, and but for magnetic metals and some other magnets set the film's thinning and inner displacements and each slab's far face, which DFT holds as they are. r²SCAN+rVV10 in our DFT code (PAW, 480 eV, dipole correction) relaxed up to 6 Å on each side of the interface, and the same atoms of each slab alone, for up to three pairs of endings. The values are those of the pair with the highest work of separation less the cost of its two cuts, which is the potential's less what the bare slabs gain in DFT. Band edges are those of the unstrained bulk crystals in HSE06, plus any spin–orbit shift from r²SCAN in VASP, lined up by the atoms' potentials in each slab's middle, and followed to the interface along any field there.", "check_against_measurements": {"summary": "The barriers were compared with published measurements on 249 pairs, whatever face was measured and with a pair's two barriers related by its measured gap, and were 0.45 eV off for electrons and 0.53 for holes (root mean square), with the largest misses on wide gaps. Their differences between two substrates under one metal beat predicting none, though for electrons only narrowly without the gaps of over 5 eV, but those between two metals on one substrate didn't: they were 0.44 eV off against 0.38, though 70% of those measured at 0.2 eV or more had the right sign. The works were compared with those of 62 pairs, mostly from liquid drops on ceramics or glass and then raised by 28% (the median by which the solid metals' calculated surface energies exceed their liquids' measured surface tensions), and were 0.76 J/m² too high on average, most of all on nitrides, SiC and diamond, and their differences were worse than predicting none (1.04 against 0.54 J/m²). The dipole is unchecked. Where two metals' barriers were calculated to differ by 0.65 eV or more, the measured difference was typically a third of that, so a ranking of metals is the calculation's, and may not hold in real contacts. The 25 electron barriers that were calculated at 0.6 eV or less, with 1.5 eV or more for holes, were 0.5 eV too low on average. About a fifth of the library was added after this comparison: most of its magnets, ordered alloys and semimetals, every crystal of over 24 atoms, and those with Pr, Nd or a noble gas. Eleven electron barriers with those metals, seven of them Cr's, were then 0.77 eV off, or 0.43 without Cr on BN, which was 2.2 eV too low. Three more were stopped unfinished.", "properties": {"electron barrier": {"bar": "missed, with an error in a change of substrate of 0.63 eV, against a bar of 0.40 and 1.31 for predicting no change", "least_change_taken_as_resolved": "0.65 eV"}, "hole barrier": {"bar": "missed, with an error in a change of substrate of 0.80 eV, against a bar of 0.40 and 1.71 for predicting no change", "least_change_taken_as_resolved": "0.8 eV"}}, "failed": {"a barrier's change between two metals on one substrate": "an error of 0.44 eV, against a bar of 0.40 and 0.38 for predicting no change", "work of separation": "an error in a change of 1.04 J/m², against a bar of 0.45 and 0.54 for predicting no change"}}, "known_limit": "Against measurements of liquid metals on crystals with a gap, this method's works of separation did worse than predicting no change. They are those of ideal, clean faces, and can be many times the measured ones, above all on diamond, SiC and nitrides.", "warnings": ["Nothing tests how far the two crystals would react in time, or whether this interface could be grown. Other faces, endings or oxygen contents can give very different values."], "substrate": {"formula": "SrSnO3", "space_group": "Pnma", "lattice_lengths_A": [5.719, 8.081, 5.718], "face": "(010)", "cells_in_the_ending": 1, "outer_planes_before_relaxing": "Sn₂O₂, O₂ at 0.6 Å, Sr₂O₂ at 2.3 Å", "on_the_relaxed_bare_face": "each element's outermost atom lies at a depth of 0.0 Å for O, 0.3 Å for Sn and 2.2 Å for Sr", "hse06_gap_eV": 3.57, "r2scan_rvv10_gap_without_spin_orbit_coupling_eV": 2.65, "spin_orbit_coupling_included": true, "bare_ionisation_energy_eV": 7.12, "bare_electron_affinity_eV": 3.54}, "film": {"formula": "Rh", "space_group": "Fm-3m", "lattice_lengths_A": [3.795, 3.795, 3.795], "face": "(100)", "cells_in_the_ending": 1, "outer_planes_before_relaxing": "Rh, Rh at 1.9 Å", "note": "The lattice lengths are the unstrained crystal's, and the bare levels the strained film's.", "bare_work_function_eV": 5.17}, "fit": "9 cells of Rh(100) on 2 of SrSnO₃(010), with [01-1] along [101], in 65.4 Å² and 163 atoms; the film is strained by +0.5% and +0.5% in the plane and −0.3% along its normal", "values": {"electron_barrier_eV": 1.01, "hole_barrier_eV": 2.57, "work_of_separation_J_per_m2": 2.21, "shortest_distance_across_A": 2.12, "interface_dipole_eV": 0.62}, "standard_errors": {}, "definitions": {"electron_barrier_eV": "The substrate's conduction edge less the Fermi level.", "hole_barrier_eV": "The Fermi level less the substrate's valence edge.", "work_of_separation_J_per_m2": "The energy to part the interface into two relaxed slabs, with the film still strained.", "shortest_distance_across_A": "The shortest distance between an atom of the substrate and one of the film.", "interface_dipole_eV": "How far joining raises the film's levels against the substrate's, from where a common vacuum level puts them."}, "search": ["the learned potential PET-MAD, with D3's dispersion, relaxed 32 placings of 2 pairs of endings, and has a work of separation of 2.23 J/m² for this one", "SrSnO₃ ends, before relaxing and in one cell of its face, in Sn₂O₂, O₂ at 0.6 Å, Sr₂O₂ at 2.3 Å"], "other_endings": ["in the same DFT with SrSnO₃ ending in Sr₂O₂, Sn₂O₂ at 1.9 Å, O₂ at 2.3 Å, which ranks 1.04 J/m² behind: electron barrier 0.31 eV, hole barrier 3.27 eV, dipole +3.09 eV and work of separation 1.19 J/m², with a bare ionisation energy of 5.35 eV for SrSnO₃ and Rh–O nearest across (its joined cell's furthest atom, of Sr, moved 0.29 Å; less sure, for a field in a slab)"], "bonding": "shortest distance across 2.12 Å (Rh–O, the film's atom first); contacts within 1.17 times their covalent radii and 0.7 Å of both atoms' shortest: Rh–O 9.2 per nm² at 2.12–2.18 Å, Rh–Sn 9.2 per nm² at 2.55–2.78 Å", "structure": {"cell_A": [[5.718, 5.719, 0.0], [-5.718, 5.719, 0.0], [0.0, 0.0, 44.8]], "symbols": "Sr Sr O O O O Sn Sn O O Sr Sr O O O O Sn Sn O O Sr Sr O O O O Sn Sn O O Sr Sr O O O O Sn Sn O O Sr Sr O O O O Sn Sn O O Sr Sr O O O O Sn Sn O O Sr Sr O O O O Sn Sn O O Sr Sr O O O O Sn Sn O O Sr Sr O O O O Sn Sn O O Sr Sr O O O O Sn Sn O O Rh Rh Rh Rh Rh Rh Rh Rh Rh Rh Rh Rh Rh Rh Rh Rh Rh Rh Rh Rh Rh Rh Rh Rh Rh Rh Rh Rh Rh Rh Rh Rh Rh Rh Rh Rh Rh Rh Rh Rh Rh Rh Rh Rh Rh Rh Rh Rh Rh Rh Rh Rh Rh Rh Rh Rh Rh Rh Rh Rh Rh Rh Rh", "substrate_atoms": 100, "positions_from_the_learned_potential_A": [[2.77, 5.52, 6.75], [0.09, 8.39, 6.75], [2.56, 2.95, 6.57], [-5.42, 5.81, 6.57], [-1.68, 6.89, 8.37], [-1.18, 9.75, 8.37], [-2.85, 8.56, 8.59], [-0.01, 11.42, 8.59], [1.67, 4.52, 8.86], [1.19, 1.66, 8.87], [-2.88, 5.88, 10.64], [0.02, 3.02, 10.64], [-2.49, 8.5, 10.62], [5.35, 5.64, 10.62], [1.24, 1.62, 12.36], [1.62, 4.47, 12.36], [0.0, 0.0, 12.64], [2.86, 2.86, 12.64], [-1.24, 9.82, 12.92], [-1.62, 6.96, 12.92], [2.89, 5.57, 14.66], [-0.03, 8.43, 14.66], [2.48, 2.93, 14.66], [-5.34, 5.79, 14.66], [-1.62, 6.96, 16.4], [-1.24, 9.82, 16.4], [2.86, 2.86, 16.68], [0.0, 0.0, 16.68], [1.62, 4.47, 16.96], [1.24, 1.62, 16.96], [-2.89, 5.87, 18.7], [0.03, 3.01, 18.7], [-2.48, 8.51, 18.7], [5.34, 5.65, 18.7], [1.27, 1.6, 20.45], [1.59, 4.47, 20.43], [-5.71, 5.72, 20.7], [2.85, 2.88, 20.72], [-1.27, 9.86, 20.96], [-1.6, 7.0, 21.0], [2.89, 5.62, 22.62], [-0.02, 8.5, 22.63], [2.4, 3.05, 22.77], [-5.28, 5.77, 22.73], [-1.52, 7.12, 24.1], [-1.35, 9.97, 24.19], [-2.74, 8.6, 24.73], [5.68, 5.71, 24.73], [1.4, 4.48, 25.39], [1.34, 1.61, 24.99], [-2.94, 5.52, 6.75], [0.09, 2.67, 6.75], [2.56, 8.66, 6.57], [0.3, 5.81, 6.57], [4.04, 6.89, 8.37], [-1.18, 4.03, 8.37], [2.87, 8.56, 8.59], [-0.01, 5.71, 8.59], [-4.04, 4.52, 8.86], [1.19, 7.38, 8.87], [2.84, 5.88, 10.64], [0.02, 8.74, 10.64], [-2.49, 2.78, 10.62], [-0.37, 5.64, 10.62], [1.24, 7.33, 12.36], [-4.1, 4.47, 12.36], [0.0, 5.72, 12.64], [2.86, 8.58, 12.64], [-1.24, 4.1, 12.92], [4.1, 6.96, 12.92], [-2.83, 5.57, 14.66], [-0.03, 2.71, 14.66], [2.48, 8.65, 14.66], [0.38, 5.79, 14.66], [4.1, 6.96, 16.4], [-1.24, 4.1, 16.4], [2.86, 8.58, 16.68], [0.0, 5.72, 16.68], [-4.1, 4.47, 16.96], [1.24, 7.33, 16.96], [2.83, 5.87, 18.7], [0.03, 8.73, 18.7], [-2.48, 2.79, 18.7], [-0.38, 5.65, 18.7], [1.25, 7.32, 20.43], [-4.11, 4.45, 20.46], [-0.0, 5.72, 20.73], [2.86, 8.57, 20.71], [-1.27, 4.13, 21.0], [4.14, 6.99, 20.96], [-2.86, 5.57, 22.65], [-0.01, 2.7, 22.64], [2.41, 8.52, 22.76], [0.46, 5.81, 22.79], [4.22, 7.03, 24.18], [-1.35, 4.17, 24.11], [-2.73, 2.81, 24.74], [-0.22, 5.71, 24.72], [-4.15, 4.34, 24.98], [1.29, 7.12, 25.39], [0.1, 3.9, 38.23], [-1.81, 3.89, 36.43], [-3.72, 3.9, 34.55], [-1.81, 3.9, 32.66], [-3.72, 3.9, 30.8], [-1.79, 3.91, 28.83], [-3.76, 4.03, 27.01], [2.0, 5.8, 38.23], [0.09, 5.8, 36.43], [-1.81, 5.8, 34.55], [0.09, 5.8, 32.66], [-1.79, 5.8, 30.76], [0.12, 5.81, 28.86], [-1.72, 5.8, 27.02], [-1.81, 1.99, 38.23], [2.0, 7.71, 36.43], [0.09, 7.71, 34.55], [2.0, 7.71, 32.66], [0.11, 7.69, 30.77], [2.01, 7.71, 28.83], [0.1, 7.78, 27.01], [-3.72, 7.71, 38.23], [0.09, 1.99, 36.43], [-1.81, 1.99, 34.55], [0.09, 1.99, 32.66], [-1.83, 2.01, 30.76], [0.11, 2.02, 28.96], [-1.79, 2.01, 27.1], [-1.81, 9.61, 38.23], [2.0, 3.89, 36.43], [0.09, 3.9, 34.55], [2.0, 3.9, 32.66], [0.11, 3.92, 30.77], [2.01, 3.89, 28.84], [0.11, 3.84, 27.01], [-5.62, 5.8, 38.23], [3.9, 5.8, 36.43], [2.0, 5.8, 34.55], [3.91, 5.8, 32.66], [1.98, 5.8, 30.77], [3.84, 5.8, 28.94], [2.14, 5.81, 26.83], [-1.81, 5.8, 38.23], [-3.72, 5.8, 36.43], [-5.62, 5.8, 34.55], [-3.72, 5.8, 32.66], [0.08, 0.08, 30.79], [-3.7, 5.8, 28.96], [0.02, 0.07, 27.27], [0.1, 7.71, 38.23], [-1.81, 7.71, 36.43], [-3.72, 7.71, 34.55], [-1.81, 7.71, 32.66], [-3.72, 7.71, 30.8], [-1.81, 7.69, 28.83], [-3.79, 7.56, 27.0], [-3.72, 3.9, 38.23], [0.09, 9.61, 36.43], [-1.81, 9.62, 34.55], [0.09, 9.62, 32.66], [-1.83, 9.59, 30.76], [0.11, 9.57, 28.95], [-1.8, 9.59, 27.08]], "relaxed_positions_A": [[2.77, 5.52, 6.75], [0.09, 8.39, 6.75], [2.56, 2.95, 6.57], [-5.42, 5.81, 6.57], [-1.68, 6.89, 8.37], [-1.18, 9.75, 8.37], [-2.85, 8.56, 8.59], [-0.01, 11.42, 8.59], [1.67, 4.52, 8.86], [1.19, 1.66, 8.87], [-2.88, 5.88, 10.64], [0.02, 3.02, 10.64], [-2.49, 8.5, 10.62], [5.35, 5.64, 10.62], [1.24, 1.62, 12.36], [1.62, 4.47, 12.36], [0.0, 0.0, 12.64], [2.86, 2.86, 12.64], [-1.24, 9.82, 12.92], [-1.62, 6.96, 12.92], [2.89, 5.57, 14.66], [-0.03, 8.43, 14.66], [2.48, 2.93, 14.66], [-5.34, 5.79, 14.66], [-1.62, 6.96, 16.4], [-1.24, 9.82, 16.4], [2.86, 2.86, 16.68], [0.0, 0.0, 16.68], [1.62, 4.47, 16.96], [1.24, 1.62, 16.96], [-2.89, 5.87, 18.7], [0.03, 3.01, 18.7], [-2.48, 8.51, 18.7], [5.34, 5.65, 18.7], [1.27, 1.6, 20.43], [1.58, 4.46, 20.41], [-5.71, 5.72, 20.7], [2.85, 2.88, 20.72], [-1.27, 9.86, 20.96], [-1.6, 7.0, 20.99], [2.89, 5.63, 22.62], [-0.02, 8.5, 22.65], [2.4, 3.04, 22.75], [-5.29, 5.77, 22.72], [-1.52, 7.13, 24.11], [-1.37, 9.98, 24.18], [-2.75, 8.61, 24.73], [5.67, 5.71, 24.73], [1.37, 4.46, 25.38], [1.37, 1.58, 24.97], [-2.94, 5.52, 6.75], [0.09, 2.67, 6.75], [2.56, 8.66, 6.57], [0.3, 5.81, 6.57], [4.04, 6.89, 8.37], [-1.18, 4.03, 8.37], [2.87, 8.56, 8.59], [-0.01, 5.71, 8.59], [-4.04, 4.52, 8.86], [1.19, 7.38, 8.87], [2.84, 5.88, 10.64], [0.02, 8.74, 10.64], [-2.49, 2.78, 10.62], [-0.37, 5.64, 10.62], [1.24, 7.33, 12.36], [-4.1, 4.47, 12.36], [0.0, 5.72, 12.64], [2.86, 8.58, 12.64], [-1.24, 4.1, 12.92], [4.1, 6.96, 12.92], [-2.83, 5.57, 14.66], [-0.03, 2.71, 14.66], [2.48, 8.65, 14.66], [0.38, 5.79, 14.66], [4.1, 6.96, 16.4], [-1.24, 4.1, 16.4], [2.86, 8.58, 16.68], [0.0, 5.72, 16.68], [-4.1, 4.47, 16.96], [1.24, 7.33, 16.96], [2.83, 5.87, 18.7], [0.03, 8.73, 18.7], [-2.48, 2.79, 18.7], [-0.38, 5.65, 18.7], [1.26, 7.31, 20.41], [-4.12, 4.45, 20.44], [-0.01, 5.73, 20.73], [2.86, 8.57, 20.72], [-1.28, 4.13, 20.99], [4.14, 6.99, 20.94], [-2.87, 5.58, 22.67], [-0.01, 2.71, 22.66], [2.41, 8.52, 22.74], [0.45, 5.8, 22.77], [4.22, 7.04, 24.16], [-1.36, 4.18, 24.11], [-2.73, 2.8, 24.74], [-0.23, 5.71, 24.72], [-4.16, 4.32, 24.95], [1.27, 7.12, 25.36], [0.11, 3.88, 38.27], [-1.8, 3.88, 36.47], [-3.7, 3.88, 34.59], [-1.79, 3.88, 32.7], [-3.7, 3.89, 30.81], [-1.78, 3.89, 28.87], [-3.75, 4.0, 27.0], [2.02, 5.79, 38.27], [0.11, 5.79, 36.47], [-1.79, 5.79, 34.59], [0.11, 5.79, 32.7], [-1.78, 5.79, 30.79], [0.12, 5.79, 28.89], [-1.75, 5.79, 27.05], [-1.79, 1.98, 38.27], [2.02, 7.7, 36.47], [0.11, 7.7, 34.59], [2.02, 7.7, 32.7], [0.12, 7.68, 30.79], [2.02, 7.7, 28.87], [0.11, 7.74, 27.03], [-3.7, 7.7, 38.27], [0.11, 1.98, 36.47], [-1.79, 1.98, 34.59], [0.11, 1.98, 32.7], [-1.81, 1.99, 30.79], [0.13, 2.02, 28.96], [-1.77, 1.99, 27.11], [-1.79, 9.6, 38.27], [2.02, 3.88, 36.47], [0.11, 3.88, 34.59], [2.02, 3.88, 32.7], [0.12, 3.9, 30.8], [2.02, 3.88, 28.87], [0.12, 3.85, 27.03], [-5.6, 5.79, 38.27], [3.92, 5.79, 36.47], [2.02, 5.79, 34.59], [3.92, 5.79, 32.7], [2.01, 5.79, 30.79], [3.87, 5.79, 28.95], [2.1, 5.8, 26.88], [-1.79, 5.79, 38.27], [-3.7, 5.79, 36.47], [-5.61, 5.79, 34.59], [-3.7, 5.79, 32.7], [0.09, 0.07, 30.8], [-3.68, 5.79, 28.96], [0.07, 0.06, 27.28], [0.11, 7.7, 38.27], [-1.8, 7.7, 36.47], [-3.7, 7.7, 34.59], [-1.79, 7.7, 32.7], [-3.7, 7.7, 30.81], [-1.79, 7.69, 28.87], [-3.77, 7.58, 27.0], [-3.7, 3.88, 38.27], [0.11, 9.6, 36.47], [-1.79, 9.6, 34.59], [0.11, 9.6, 32.7], [-1.81, 9.59, 30.79], [0.13, 9.56, 28.95], [-1.77, 9.58, 27.09]], "largest_force_eV_per_A": 0.011}, "run_times": ["structure search with the learned potential PET-MAD and D3 (163 atoms): 354 s on 16 vCPUs (AMD EPYC).", "r²SCAN+rVV10 potentials and edges of a bulk crystal in our DFT code (20 atoms): 15 s on 16 vCPUs (AMD EPYC).", "HSE06 band edges of a bulk crystal in our DFT code (20 atoms): 12 s on 60 vCPUs (AMD EPYC).", "r²SCAN+rVV10 relaxation of a slab in our DFT code, 5 runs (63 to 163 atoms): 54 to 857 s each on 16 vCPUs (AMD EPYC, Intel Xeon).", "r²SCAN+rVV10 single point of a slab in our DFT code, 5 runs (63 to 163 atoms): 78 to 521 s each on 16 vCPUs (AMD EPYC, Intel Xeon)."]}